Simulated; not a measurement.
{"material": "I4/mmm MoSi₂(101) on C2/m SrBi₂O₄(100)", "family": "metals on semiconductors and insulators", "design": {"substrate": "SrBi2O4", "film": "MoSi2", "fit": 1}, "method": "One abrupt interface between two stoichiometric slabs in vacuum, at 0 K, with the film strained to the substrate. Indices are on the axes of each space group's standard setting. Each crystal was relaxed beforehand in r²SCAN+rVV10 in VASP. The learned potential PET-MAD ranked its faces and endings, and with D3 chose the arrangement, and but for magnetic metals and some other magnets set the film's thinning and inner displacements and each slab's far face, which DFT holds as they are. r²SCAN+rVV10 in our DFT code (PAW, 480 eV, dipole correction) relaxed up to 6 Å on each side of the interface, and the same atoms of each slab alone, for up to three pairs of endings. The values are those of the pair with the highest work of separation less the cost of its two cuts, which is the potential's less what the bare slabs gain in DFT. Band edges are those of the unstrained bulk crystals in HSE06, plus any spin–orbit shift from r²SCAN in VASP, lined up by the atoms' potentials in each slab's middle, and followed to the interface along any field there.", "check_against_measurements": {"summary": "The barriers were compared with published measurements on 249 pairs, whatever face was measured and with a pair's two barriers related by its measured gap, and were 0.45 eV off for electrons and 0.53 for holes (root mean square), with the largest misses on wide gaps. Their differences between two substrates under one metal beat predicting none, though for electrons only narrowly without the gaps of over 5 eV, but those between two metals on one substrate didn't: they were 0.44 eV off against 0.38, though 70% of those measured at 0.2 eV or more had the right sign. The works were compared with those of 62 pairs, mostly from liquid drops on ceramics or glass and then raised by 28% (the median by which the solid metals' calculated surface energies exceed their liquids' measured surface tensions), and were 0.76 J/m² too high on average, most of all on nitrides, SiC and diamond, and their differences were worse than predicting none (1.04 against 0.54 J/m²). The dipole is unchecked. Where two metals' barriers were calculated to differ by 0.65 eV or more, the measured difference was typically a third of that, so a ranking of metals is the calculation's, and may not hold in real contacts. The 25 electron barriers that were calculated at 0.6 eV or less, with 1.5 eV or more for holes, were 0.5 eV too low on average. About a fifth of the library was added after this comparison: most of its magnets, ordered alloys and semimetals, every crystal of over 24 atoms, and those with Pr, Nd or a noble gas. Eleven electron barriers with those metals, seven of them Cr's, were then 0.77 eV off, or 0.43 without Cr on BN, which was 2.2 eV too low. Three more were stopped unfinished.", "properties": {"electron barrier": {"bar": "missed, with an error in a change of substrate of 0.63 eV, against a bar of 0.40 and 1.31 for predicting no change", "least_change_taken_as_resolved": "0.65 eV"}, "hole barrier": {"bar": "missed, with an error in a change of substrate of 0.80 eV, against a bar of 0.40 and 1.71 for predicting no change", "least_change_taken_as_resolved": "0.8 eV"}}, "failed": {"a barrier's change between two metals on one substrate": "an error of 0.44 eV, against a bar of 0.40 and 0.38 for predicting no change", "work of separation": "an error in a change of 1.04 J/m², against a bar of 0.45 and 0.54 for predicting no change"}}, "known_limit": "Against measurements of liquid metals on crystals with a gap, this method's works of separation did worse than predicting no change. They are those of ideal, clean faces, and can be many times the measured ones, above all on diamond, SiC and nitrides. Our DFT code often warns that a k-mesh, which is shifted off Γ, lacks the crystal's symmetry. For 107 bulk crystals with that warning, the HSE06 gaps were within 0.1 eV of VASP's. Its effect on the slabs is untested.", "warnings": ["Nothing tests how far the two crystals would react in time, or whether this interface could be grown. Other faces, endings or oxygen contents can give very different values."], "caution": "Some of these results are doubtful; see the notes after them.", "substrate": {"formula": "SrBi2O4", "space_group": "C2/m", "lattice_lengths_A": [19.207, 4.337, 6.036], "face": "(100)", "cells_in_the_ending": 1, "outer_planes_before_relaxing": "BiO₂, Bi at 0.4 Å, O at 1.9 Å, O at 2.5 Å", "on_the_relaxed_bare_face": "each element's outermost atom lies at a depth of 0.0 Å for Bi, 0.3 Å for O and 3.1 Å for Sr", "hse06_gap_eV": 3.53, "r2scan_rvv10_gap_without_spin_orbit_coupling_eV": 2.99, "spin_orbit_coupling_included": true, "bare_ionisation_energy_eV": 5.38, "bare_electron_affinity_eV": 1.85}, "film": {"formula": "MoSi2", "space_group": "I4/mmm", "lattice_lengths_A": [3.198, 3.198, 7.817], "face": "(101)", "cells_in_the_ending": 1, "outer_planes_before_relaxing": "Si, Mo at 1.0 Å, Si at 2.0 Å, Si at 3.0 Å", "on_the_relaxed_bare_face": "each element's outermost atom lies at a depth of 0.0 Å for Si and 0.9 Å for Mo", "note": "The lattice lengths are the unstrained crystal's, and the bare levels the strained film's.", "bare_work_function_eV": 5.15}, "fit": "4 cells of MoSi₂(101) on 2 of SrBi₂O₄(100), with [11-1] along [010], in 52.4 Å² and 104 atoms; the film is strained by +0.9% and −4.0% in the plane and +0.5% along its normal", "values": {"electron_barrier_eV": 0.95, "hole_barrier_eV": 2.58, "work_of_separation_J_per_m2": 0.61, "shortest_distance_across_A": 1.7, "interface_dipole_eV": 2.35}, "standard_errors": {}, "definitions": {"electron_barrier_eV": "The substrate's conduction edge less the Fermi level.", "hole_barrier_eV": "The Fermi level less the substrate's valence edge.", "work_of_separation_J_per_m2": "The energy to part the interface into two relaxed slabs, with the film still strained.", "shortest_distance_across_A": "The shortest distance between an atom of the substrate and one of the film.", "interface_dipole_eV": "How far joining raises the film's levels against the substrate's, from where a common vacuum level puts them."}, "search": ["the learned potential PET-MAD, with D3's dispersion, relaxed 32 placings, and has a work of separation of 0.69 J/m² for this one", "SrBi₂O₄ ends, before relaxing and in one cell of its face, in BiO₂, Bi at 0.4 Å, O at 1.9 Å, O at 2.5 Å", "MoSi₂ ends, before relaxing and in one cell of its face, in Si, Mo at 1.0 Å, Si at 2.0 Å, Si at 3.0 Å"], "other_endings": [], "bonding": "shortest distance across 1.70 Å (Si–O, the film's atom first); contacts within 1.17 times their covalent radii and 0.7 Å of both atoms' shortest: Si–O 1.9 per nm² at 1.70 Å, Si–Bi 1.9 per nm² at 2.95 Å, Mo–Bi 1.9 per nm² at 3.39 Å", "structure": {"cell_A": [[4.337, 0.0, 0.0], [0.0, 12.071, 0.0], [0.0, 0.0, 43.2]], "symbols": "Bi O O Bi O O Sr Sr O O Bi O O Bi Bi O O Bi O O Sr Sr O O Bi O O Bi Bi O O Bi O O Sr Sr O O Bi O O Bi Bi O O Bi O O Sr Sr O O Bi O O Bi Si Mo Si Si Mo Si Si Mo Si Si Mo Si Si Mo Si Si Mo Si Si Mo Si Si Mo Si Si Mo Si Si Mo Si Si Mo Si Si Mo Si Si Mo Si Si Mo Si Si Mo Si Si Mo Si", "substrate_atoms": 56, "positions_from_the_learned_potential_A": [[2.17, 3.1, 6.88], [0.0, 3.73, 7.18], [2.17, 5.21, 7.23], [4.34, 5.89, 7.31], [2.17, 2.38, 8.78], [0.0, 5.84, 9.32], [0.0, 3.43, 9.94], [2.17, 0.56, 10.46], [2.17, 4.19, 11.09], [0.0, 1.6, 11.63], [2.17, 4.11, 13.1], [0.0, 4.8, 13.25], [2.17, 0.24, 13.26], [4.34, 0.89, 13.54], [0.0, 3.79, 16.43], [2.17, 4.43, 16.72], [0.0, 5.92, 16.73], [2.17, 0.56, 16.87], [4.34, 3.08, 18.35], [2.16, 0.55, 18.89], [2.18, 4.08, 19.54], [4.33, 1.29, 19.99], [0.01, 4.71, 20.62], [2.16, 2.08, 21.43], [0.03, 4.8, 22.64], [2.21, 5.48, 22.44], [4.31, 0.31, 23.82], [2.13, 1.18, 23.31], [2.17, 9.14, 6.88], [0.0, 9.77, 7.18], [2.17, 11.25, 7.23], [4.34, 11.93, 7.31], [2.17, 8.42, 8.78], [0.0, 11.88, 9.32], [0.0, 9.46, 9.94], [2.17, 6.59, 10.46], [2.17, 10.22, 11.09], [0.0, 7.63, 11.63], [2.17, 10.15, 13.1], [0.0, 10.83, 13.25], [2.17, 6.28, 13.26], [4.34, 6.93, 13.54], [0.0, 9.82, 16.43], [2.17, 10.47, 16.72], [0.0, 11.95, 16.73], [2.17, 6.6, 16.87], [4.34, 9.12, 18.35], [2.17, 6.47, 18.89], [2.15, 10.21, 19.48], [4.34, 7.2, 19.97], [4.31, 11.03, 20.66], [2.24, 8.46, 21.2], [4.22, 10.39, 22.55], [2.13, 11.23, 22.63], [0.05, 6.97, 22.61], [2.19, 7.53, 23.03], [1.18, 0.69, 36.32], [3.34, 11.88, 35.39], [0.06, 1.94, 34.47], [2.21, 1.08, 33.5], [0.03, 0.21, 32.47], [1.12, 2.36, 31.5], [3.3, 1.5, 30.5], [1.13, 0.64, 29.52], [3.29, 11.85, 28.48], [0.02, 1.93, 27.52], [3.27, 10.1, 26.61], [4.31, 0.15, 25.56], [0.09, 3.71, 36.32], [2.25, 2.82, 35.39], [3.31, 4.96, 34.47], [1.13, 4.1, 33.5], [3.29, 3.23, 32.47], [0.04, 5.38, 31.5], [2.21, 4.53, 30.52], [0.04, 3.66, 29.55], [2.2, 2.78, 28.52], [3.29, 4.94, 27.59], [2.18, 1.08, 26.61], [3.25, 3.25, 25.71], [3.35, 6.73, 36.32], [1.17, 5.84, 35.39], [2.23, 7.98, 34.47], [0.05, 7.12, 33.5], [2.2, 6.25, 32.47], [3.29, 8.4, 31.5], [1.13, 7.55, 30.52], [3.3, 6.68, 29.55], [1.13, 5.82, 28.53], [2.2, 7.98, 27.54], [1.1, 4.07, 26.65], [2.19, 6.16, 25.75], [2.26, 9.75, 36.32], [0.09, 8.86, 35.39], [1.14, 10.99, 34.47], [3.3, 10.14, 33.5], [1.12, 9.26, 32.47], [2.2, 11.42, 31.5], [0.05, 10.57, 30.5], [2.22, 9.7, 29.53], [0.04, 8.83, 28.51], [1.12, 10.99, 27.52], [0.03, 7.08, 26.64], [1.09, 9.22, 25.68]], "relaxed_positions_A": [[2.17, 3.1, 6.88], [0.0, 3.73, 7.18], [2.17, 5.21, 7.23], [4.34, 5.89, 7.31], [2.17, 2.38, 8.78], [0.0, 5.84, 9.32], [0.0, 3.43, 9.94], [2.17, 0.56, 10.46], [2.17, 4.19, 11.09], [0.0, 1.6, 11.63], [2.17, 4.11, 13.1], [0.0, 4.8, 13.25], [2.17, 0.24, 13.26], [4.34, 0.89, 13.54], [0.0, 3.79, 16.43], [2.17, 4.43, 16.72], [0.0, 5.92, 16.73], [2.17, 0.56, 16.87], [4.34, 3.08, 18.35], [2.17, 0.57, 18.88], [2.21, 4.09, 19.57], [4.34, 1.27, 20.02], [0.08, 4.75, 20.57], [2.08, 2.17, 21.43], [0.16, 4.79, 22.6], [2.34, 5.48, 22.36], [4.44, 0.47, 24.01], [2.17, 1.23, 23.29], [2.17, 9.14, 6.88], [0.0, 9.77, 7.18], [2.17, 11.25, 7.23], [4.34, 11.93, 7.31], [2.17, 8.42, 8.78], [0.0, 11.88, 9.32], [0.0, 9.46, 9.94], [2.17, 6.59, 10.46], [2.17, 10.22, 11.09], [0.0, 7.63, 11.63], [2.17, 10.15, 13.1], [0.0, 10.83, 13.25], [2.17, 6.28, 13.26], [4.34, 6.93, 13.54], [0.0, 9.82, 16.43], [2.17, 10.47, 16.72], [0.0, 11.95, 16.73], [2.17, 6.6, 16.87], [4.34, 9.12, 18.35], [2.17, 6.53, 18.9], [2.15, 10.22, 19.45], [4.31, 7.19, 19.99], [4.35, 10.99, 20.53], [2.63, 8.7, 21.38], [4.01, 10.26, 22.39], [2.22, 11.4, 22.43], [0.2, 6.97, 22.59], [2.32, 7.47, 23.19], [1.14, 0.71, 36.4], [3.3, 11.89, 35.47], [0.02, 1.95, 34.56], [2.18, 1.09, 33.58], [-0.0, 0.22, 32.55], [1.08, 2.37, 31.58], [3.25, 1.51, 30.59], [1.08, 0.65, 29.58], [3.24, 11.84, 28.55], [-0.01, 1.91, 27.57], [3.19, 10.1, 26.66], [4.22, 0.12, 25.65], [0.06, 3.72, 36.4], [2.22, 2.83, 35.47], [3.27, 4.97, 34.56], [1.09, 4.11, 33.58], [3.25, 3.24, 32.55], [-0.0, 5.39, 31.58], [2.17, 4.54, 30.59], [-0.01, 3.66, 29.61], [2.16, 2.8, 28.58], [3.25, 4.96, 27.65], [2.13, 1.09, 26.68], [3.19, 3.26, 25.83], [3.31, 6.74, 36.4], [1.13, 5.85, 35.47], [2.19, 7.99, 34.56], [0.01, 7.13, 33.58], [2.17, 6.26, 32.55], [3.25, 8.41, 31.58], [1.08, 7.56, 30.58], [3.25, 6.69, 29.61], [1.07, 5.82, 28.6], [2.15, 7.98, 27.59], [1.04, 4.07, 26.71], [2.11, 6.16, 25.83], [2.23, 9.76, 36.4], [0.05, 8.87, 35.47], [1.11, 11.0, 34.56], [3.26, 10.15, 33.58], [1.08, 9.27, 32.55], [2.17, 11.43, 31.58], [-0.0, 10.58, 30.58], [2.16, 9.71, 29.6], [-0.01, 8.84, 28.56], [1.06, 11.0, 27.55], [-0.04, 7.08, 26.69], [0.99, 9.22, 25.73]], "largest_force_eV_per_A": 0.071}, "notes_on_the_results": {"warnings": ["The joined cell has rearranged, moving an atom of O in SrBi₂O₄ by 1.3 Å, and another search could end elsewhere."]}, "run_times": ["structure search with the learned potential PET-MAD and D3 (104 atoms): 167 s on 16 vCPUs (AMD EPYC).", "r²SCAN+rVV10 potentials and edges of a bulk crystal in our DFT code (14 atoms): 9 s on 16 vCPUs (AMD EPYC).", "HSE06 band edges of a bulk crystal in our DFT code (14 atoms): 13 s on 16 vCPUs (AMD EPYC).", "r²SCAN+rVV10 relaxation of a slab in our DFT code, 3 runs (48 to 104 atoms): 46 to 240 s each on 16 vCPUs (AMD EPYC, Intel Xeon).", "r²SCAN+rVV10 single point of a slab in our DFT code, 3 runs (48 to 104 atoms): 52 to 227 s each on 16 vCPUs (Intel Xeon)."]}